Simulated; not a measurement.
{"subject": "The ideal tensile strength of the Σ5 (210)[001] symmetric tilt boundary of Cu (fcc), with Al in place of Cu", "series": ["Tensile strength of the Σ5 (210)[001] symmetric tilt boundary of Cu (fcc) with guests, at 7.0 atoms per nm²", "Tensile strength of grain boundaries of Cu (fcc) with Al"], "method": "Plane-wave PAW DFT in VASP 6.6.1 (our patched build, which its runs name), at 0 K, without vibrations or spin–orbit coupling. A periodic bicrystal is stretched along its boundaries' normal, with its width held at the bulk's and no shear strain, and its atoms are relaxed at each step. The strength is the highest normal stress on that path. r²SCAN, PBEsol and RPBE each have a path of their own, on their own lattice and with their own random shaking. The cell is too small for a crack or a dislocation to start locally, so this is an ideal strength, far above a real one. The cell has 30 sites, is 3.6 Å across at its narrowest, and has two equivalent boundaries about 12 Å apart. Their starting form was proposed by a search on potentials, relaxed by DFT in our DFT code, and scaled to VASP's lattice. Strains count from that clean cell's height. Each boundary has one Al atom for every 0.14 nm², started at the site that was lowest for it in a wider cell, though another may be lower at this coverage. Whether so much would gather there isn't tested. A large guest's path starts compressed, and that of a small one on a site may start stretched. The clean boundary is pulled in the same cell, which may be wider than its smallest repeat, and so weaker. The steps are of 3% strain, until the stress has fallen by a fifth, or for three steps after its highest. A bicrystal goes on past such a fall while it has slid more than it has opened, and for up to six steps after its highest while its stress is rising again. Two more, of 1.5% and 0.75%, then start from the highest point so far, and from any earlier peak that it fell a fifth from. Each step's start is shaken by 0.02 Å, and relaxed without symmetry, by an optimiser of ours, to 0.008 eV/Å, or until its stress is 30% under the highest. So a stress that is marked as not fully relaxed shows only where we stopped, and might have fallen to nothing. No test for saddles follows, and the highest point usually lies slightly past an instability. The datasets are Al and Cu, the cutoff is 450 eV, and the Gaussian smearing is 0.15 eV. The bicrystal's mesh is 9×7×1. Stresses are corrected for the basis's own (Pulay) stress, which was found from the bulk's energies, and is +0.9 GPa in r²SCAN. The k-points that are listed for the lattice's runs are counted before the crystal's symmetry reduced them. The paths have no spin.", "known_errors": "In our tests, other shaking and a finer k-mesh changed 15 strengths of six boundaries by a median 2%, but one by over 10% (Cu with Bi), and moved Cu's stresses before the peak by up to 9% of its strength, and Al's by about 5%. Merely rerunning an Ir boundary that rearranges changed its strength by up to 12%. Doubling the cell's narrow side lowered the strength of Mo's Σ5 (310) by 11%, and made the Σ3 (111) of Mo and W give way sooner too, but didn't change that of NiAl's Σ5 (310). A second code, our DFT code, with the unstretched cell's height and shear relaxed, gave seven r²SCAN strengths from 5% lower to 0.5% higher. ", "lab_check": "This sort passed its lab check, of the sign of a guest's effect in metals, but with no margin. By the median of two or three boundaries, r²SCAN had the right sign for 36 of 37 pairs of guest and metal that mechanical tests find embrittled, and for 4 of 6 that they find strengthened. Three of those six changes are within 2% of zero, and it wrongly has Th weaken Ir by about 30%. Two more pairs had too few values. Most of the measurements are loose, and the strengths' sizes are unchecked.", "the_clean_boundary": {"strain_percent_and_stress_GPa": {"r²SCAN": [[0.0, 0.1], [3.0, 5.1], [6.0, 9.4], [9.0, 12.8], [12.0, 15.6], [15.0, 17.8], [16.5, 18.8], [17.25, 19.2], [18.0, 10.7, "not fully relaxed"]], "PBEsol": [[0.0, 0.2], [3.0, 5.4], [6.0, 9.8], [9.0, 13.3], [12.0, 16.2], [15.0, 18.5], [18.0, 20.2], [21.0, 21.4], [21.75, 14.6, "not fully relaxed"], [22.5, 15.1, "not fully relaxed"], [24.0, 14.5, "not fully relaxed"]], "RPBE": [[0.0, -0.2], [3.0, 3.8], [6.0, 7.1], [9.0, 9.7], [12.0, 11.7], [15.0, 13.4], [18.0, 14.8], [18.75, 9.6, "not fully relaxed"], [19.5, 9.9, "not fully relaxed"], [21.0, 9.8, "not fully relaxed"]]}, "strength_GPa": {"r²SCAN": 19.2, "PBEsol": 21.4, "RPBE": 14.8}, "r²SCAN_at_the_highest_stress": {"mean_sideways_stress_GPa": 13.2, "shear_stress_on_the_plane_GPa": 0.0}, "r²SCAN_structures": {"most_stretched_bond": {"atoms": "Cu–Cu", "length_A": {"at_0_percent": 2.66, "at_the_highest_stress": 3.28}, "its_nearer_atom_from_a_boundary_A": 0.0}, "roomiest_hole": {"at_0_percent": {"radius_to_the_nearest_nucleus_A": 2.0, "that_atom's_first_distance_from_a_boundary_A": 2}, "at_the_highest_stress": {"radius_to_the_nearest_nucleus_A": 2.3, "that_atom's_first_distance_from_a_boundary_A": 0}, "at_18_percent_not_fully_relaxed": {"radius_to_the_nearest_nucleus_A": 2.9, "that_atom's_first_distance_from_a_boundary_A": 2}}, "largest_sideways_slip_between_neighbours_A": {"at_the_highest_stress": 0.1, "at_18_percent_not_fully_relaxed": 0.7}}}, "the_boundary_with_Al": {"strain_percent_and_stress_GPa": {"r²SCAN": [[0.0, -3.1], [3.0, 2.9], [6.0, 8.1], [9.0, 12.2], [12.0, 15.4], [15.0, 17.7], [18.0, 18.9], [21.0, 19.4], [22.5, 19.5], [23.25, 13.2, "not fully relaxed"], [24.0, 13.0, "not fully relaxed"]], "PBEsol": [[0.0, -3.4], [3.0, 2.7], [6.0, 8.1], [9.0, 12.3], [12.0, 15.5], [15.0, 17.9], [18.0, 19.2], [21.0, 19.8], [24.0, 20.1], [24.75, 20.1], [25.5, 14.1, "not fully relaxed"], [27.0, 14.1, "not fully relaxed"]], "RPBE": [[0.0, -2.0], [3.0, 2.6], [6.0, 6.5], [9.0, 9.6], [12.0, 12.0], [15.0, 13.6], [18.0, 14.4], [21.0, 14.7], [22.5, 14.8], [23.25, 14.9], [24.0, 10.1, "not fully relaxed"]]}, "strength_GPa": {"r²SCAN": 19.5, "PBEsol": 20.1, "RPBE": 14.9}, "r²SCAN_at_the_highest_stress": {"mean_sideways_stress_GPa": 14.0, "shear_stress_on_the_plane_GPa": 0.0}, "r²SCAN_structures": {"most_stretched_bond": {"atoms": "Al–Cu", "length_A": {"at_0_percent": 2.69, "at_the_highest_stress": 3.56}, "its_nearer_atom_from_a_boundary_A": 0.0}, "roomiest_hole": {"at_0_percent": {"radius_to_the_nearest_nucleus_A": 2.0, "that_atom's_first_distance_from_a_boundary_A": 2}, "at_the_highest_stress": {"radius_to_the_nearest_nucleus_A": 2.3, "that_atom's_first_distance_from_a_boundary_A": 1}, "at_24_percent_not_fully_relaxed": {"radius_to_the_nearest_nucleus_A": 2.5, "that_atom's_first_distance_from_a_boundary_A": 2}}, "largest_sideways_slip_between_neighbours_A": {"at_the_highest_stress": 0.2, "at_24_percent_not_fully_relaxed": 1.5}}}, "result": {"strength_GPa": {"r²SCAN": 19.5, "PBEsol": 20.1, "RPBE": 14.9}, "change_from_the_clean_boundary_percent": {"r²SCAN": 1.7, "PBEsol": -5.8, "RPBE": 0.5}, "agreement": "The methods span 26% of the highest strength. In r²SCAN, PBEsol and RPBE it's within 10% of the clean boundary, which is too close to tell."}, "structure": {"about": "The bicrystal at its highest stress, relaxed in r²SCAN, in Cartesian Å. Its boundaries began near 0.5 and 0.0 of its height.", "cell": [[3.583, 0.0, 0.0], [-1.791, 4.006, 0.0], [0.0, 0.0, 30.3]], "atoms": ["Cu 0.90 2.40 1.34", "Cu 2.70 0.74 2.50", "Cu -0.89 3.14 3.38", "Cu 0.90 1.57 4.31", "Cu 0.90 3.98 5.24", "Cu -0.89 2.39 6.18", "Cu 0.90 0.79 7.10", "Cu 0.90 3.21 8.05", "Cu 2.69 1.61 8.96", "Cu 0.90 0.03 9.90", "Cu 0.90 2.44 10.84", "Cu 2.69 0.86 11.76", "Cu -0.89 3.26 12.64", "Cu 0.90 1.60 13.81", "Cu 0.91 1.62 16.53", "Cu -0.88 3.27 17.65", "Cu 2.70 0.86 18.54", "Cu 0.91 2.44 19.46", "Cu 0.91 0.03 20.40", "Cu 2.70 1.62 21.34", "Cu 0.91 3.21 22.25", "Cu 0.91 0.80 23.20", "Cu -0.89 2.39 24.11", "Cu 0.91 3.98 25.06", "Cu 0.91 1.57 25.99", "Cu -0.89 3.14 26.91", "Cu 2.70 0.74 27.80", "Cu 0.90 2.39 28.93", "Al 2.70 0.00 15.22", "Al -0.90 4.00 -0.05"]}, "run_times": ["r²SCAN stresses of the perfect crystal, for its lattice, in VASP (1 atoms): 138 s on 16 vCPUs (AMD EPYC).", "PBEsol stresses of the perfect crystal, for its lattice, in VASP (1 atoms): 50 s on 16 vCPUs (AMD EPYC).", "RPBE stresses of the perfect crystal, for its lattice, in VASP (1 atoms): 86 s on 16 vCPUs (AMD EPYC).", "r²SCAN relaxation in VASP, 20 runs (30 atoms): 1,164 to 6,098 s each on 32 vCPUs (AMD EPYC, Intel Xeon).", "PBEsol relaxation in VASP, 23 runs (30 atoms): 342 to 2,505 s each on 32 vCPUs (AMD EPYC, Intel Xeon).", "RPBE relaxation in VASP, 21 runs (30 atoms): 472 to 3,012 s each on 32 vCPUs (AMD EPYC, Intel Xeon)."]}